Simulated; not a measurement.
{"formula": "NbPd5Cu2", "space_group": "I4/mmm", "property": "plasma frequency and Fermi velocity", "method": {"name": "r²SCAN", "program": "The DFT code and BoltzTraP2 26.3.1", "known_error": "In our tests on 28 metals, its plasma frequencies missed the measured ones by 13% in the median and were mostly too high, most of all in the magnets Fe and FeSn, at 1.7 and 2.6 times the measured."}, "notes": ["BoltzTraP2 interpolated the bands from 161 irreducible k-points. The sums over the Fermi surface are at 300 K, without spin–orbit coupling. The plasma frequency is Drude's, unscreened. All electrons are taken to have one mean free path λ, which isn't calculated. Correlations that make electrons heavier are left out."], "values": {"plasma_frequency_eV": 3.43, "rms_fermi_velocity_1e5_m_per_s": 4.85, "resistivity_times_mean_free_path_1e-16_ohm_m2": 22.4, "lowest_plasma_frequency_eV": 3.19, "highest_plasma_frequency_eV": 3.86, "resistivity_times_mean_free_path_along_best_axis_1e-16_ohm_m2": 20.5, "resistivity_times_mean_free_path_along_worst_axis_1e-16_ohm_m2": 23.4}, "structure": {"cell": {"a": 3.967, "c": 14.507}, "sites": [["Nb", "2a", 0, 0, 0], ["Pd", "2b", 0, 0, 0.5], ["Pd", "8g", 0, 0.5, 0.1309], ["Cu", "4e", 0, 0, 0.2523]], "relaxed_in": "r²SCAN", "starting_structure": "a guess, made by putting other elements into another crystal's structure, and relaxing or resizing it with learned potentials"}, "ground_state": {"method": "r²SCAN", "program": "dft", "energy_above_hull_meV_per_atom": 0, "magnetic_order": "none"}, "notes_on_the_results": {"notes": ["The plasma frequency is 3.19 eV in the ab plane and 3.86 along c, with a root mean square of 3.43. On their own k-mesh, these sums have 0.27 states per eV and atom at the Fermi level.", "The resistivity times λ is 23.4 × 10⁻¹⁶ Ω m² in the ab plane and 20.5 along c, with a harmonic mean of 22.4."]}, "run_times": {"this_property": ["r²SCAN single point with band energies, 2 runs (8 atoms, 400 k-points): 15 s (bands at 87 k-points) and 21 s (bands at 161 k-points) on 4 vCPUs (AMD EPYC).", "r²SCAN single point with band energies (8 atoms, 400 k-points, bands at 320 k-points): 13 s on 16 vCPUs (AMD EPYC).", "BoltzTraP2, band interpolation and Boltzmann transport, 2 runs (8 atoms, 4 bands): 6 s (87 irreducible k-points) and 6 s (161 irreducible k-points) on 4 vCPUs (AMD EPYC).", "Together these used 6.7 vCPU-minutes."]}}